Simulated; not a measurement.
{"formula": "ZrCu4Ge2", "space_group": "P4_2/mnm", "property": "orbital make-up of the electronic states", "method": {"name": "r²SCAN, with Löwdin's projections of the states", "program": "our DFT code", "known_error": "In our tests on 61 crystals, our DFT code and VASP agreed within 0.05 eV on a centre and 1 point on a share nine times in ten, but another choice of orbitals often changes a share by 10 to 60% of itself, and typically moves a centre by 0.1 eV, or by 0.3 for an early metal's d and 0.7 for a metal's p."}, "notes": ["Our DFT code projects the states on free atoms' orbitals, made orthogonal by Löwdin's method, and our own script averages over energy, so counts and shares are approximate.", "A shell's centre is the mean energy of the middle 80% of its filled states, over all its element's atoms, and its marks are the means around their 10% and 90% points. Its count includes its share of the bonds, so a formally empty shell has one too.", "Energies are from the Fermi level, and states are counted down to −12 eV, or −17 for Zr 4d, Ge 4s and Ge 4p. A shell may have gaps between its marks, so its centre is a mean and needn't be a level. Weight in a distant band can pull a mark far out, and the centre too.", "Densities of states are of both spins, and are converged to about 5%, except beside narrow peaks and in dips. Those at the Fermi level are averaged over about 0.1 eV, so beside a steep edge they take in its tail.", "The rest of the states lies in shells that aren't named, such as most elements' outer s, or in no orbital, as between the atoms. Most metals' empty p shells aren't projected on, so their neighbours' counts and shares take in part of that weight."], "structure": {"cell": {"a": 7.137, "c": 3.892}, "sites": [["Zr", "2a", 0, 0, 0], ["Cu", "8i", 0.1499, 0.5961, 0], ["Ge", "4f", 0.2882, 0.2882, 0]], "relaxed_in": "r²SCAN", "starting_structure": "a guess, made by putting other elements into another crystal's structure, and relaxing or resizing it with learned potentials"}, "values": {"filled_shells": {"Zr 4d": {"electrons_per_atom": 3.2, "centre_eV": -2.38, "lower_mark_eV": -7.0, "upper_mark_eV": -0.4}, "Cu 3d": {"electrons_per_atom": 9.7, "centre_eV": -3.57, "lower_mark_eV": -4.9, "upper_mark_eV": -2.3}, "Ge 4s": {"electrons_per_atom": 1.4, "centre_eV": -9.62, "lower_mark_eV": -11.1, "upper_mark_eV": -3.7}, "Ge 4p": {"electrons_per_atom": 3.5, "centre_eV": -3.82, "lower_mark_eV": -6.5, "upper_mark_eV": -0.9}}, "states_at_the_fermi_level_per_eV_per_atom": 0.35, "mean_states_per_eV_per_atom_in_ranges_from_the_fermi_level": {"−1.5 to 0 eV": 0.45, "−0.3 to 0 eV": 0.29, "0 to 0.3 eV": 0.38, "0 to 1.5 eV": 0.27}, "shares_at_the_fermi_level_percent": {"Zr 4d": 44, "Ge 4p": 21, "Cu 3d": 18, "Ge 4s": 3, "the rest": 15}, "states_at_the_fermi_level_per_eV_per_atom_of_its_element": {"Zr 4d": 1.08, "Cu 3d": 0.11, "Ge 4s": 0.032, "Ge 4p": 0.25}}, "ground_state": {"method": "r²SCAN", "program": "our DFT code", "energy_above_hull_meV_per_atom": 10, "magnetic_order": "none"}, "notes_on_the_results": {"notes": ["Within 1.5 eV of the Fermi level the density of states, per eV and atom and averaged over about 0.1 eV, is highest (0.76) at −1.40 eV. Within 1.5 eV of the Fermi level it is lowest (0.13) at +1.05 eV."]}, "run_times": {"this_property": ["Our DFT code, r²SCAN single point with density of states (14 atoms, 225 k-points, 1,377-point k-mesh for the density of states): 18 s on 16 vCPUs (AMD EPYC)."]}}